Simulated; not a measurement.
{"property": "energy of slip along a plane", "host": "SiC", "host_structure": "4H", "slip": "slip by 1/3[2 -1 -1 0] on (0 0 0 1), in the shuffle set", "series": ["The slip by 1/3[2 -1 -1 0] on (0 0 0 1), in the shuffle set in 4H crystals", "Slip in 4H-SiC"], "definition": "It's the generalised stacking-fault energy: the excess over the perfect crystal, for each unit of area, as the crystal above a plane slips on that below. Its highest value is the unstable fault energy, and isn't a dislocation's Peierls barrier. On the straight path the atoms and the cell relax only along the normal. Its second half mirrors its first. On the free path they also relax sideways, at right angles to the vector. No atom relaxes along the vector, and the plane keeps its smallest cell, so a lower route may exist. Where the plane has unlike gaps between its layers of atoms, the curve is for one of them, which the structure shows.", "method": "r²SCAN, with plane waves and PAW, in a leaning periodic cell of 16 atoms with no vacuum, and one slip plane in its 20 Å. The learned potential PET-MAD mapped 121 shifts, up to 1.1 Å to either side of the straight path. Its lowest route gave the free path's starts. The plane waves faded out smoothly about a cutoff of 390 eV, with Gaussian smearing of 0.05 eV, and energies are taken to zero width. It was relaxed on 9×9×1 (generalised) k-points, and its energy is on 15×15×1 (generalised). The DFT code's search for lower electronic states ran on each final structure, and included magnetic ones. HSE06, PBEsol and LDA repeated the highest points as single points on r²SCAN's structures, at 390, 390 and 390 eV. The structures were scaled by 1.000 for PBEsol and 0.994 for LDA, which brings the pure host to that functional's own volume. HSE06 took the coarser mesh, and its energies add r²SCAN's change from that to the finer one. There is no spin–orbit coupling, and no vibration or temperature. Neighbours are listed out to 2.30 Å, or to 1.22 times the nearest one's distance if that is more.", "known_errors": "The energy of slip hasn't been checked against measurements. Cells half as long again moved six curves' tops by 0.3% on average. A search on a wider grid, with about four times the points, found no lower unbroken path for any of 20 curves drawn at random.", "geometry_r2SCAN": {"vector_in_the_printed_cells_ang": [-1.539, 2.665, 0.0], "its_length_ang": 3.078, "gap_between_the_atomic_planes_ang": 1.895}, "straight_path": {"highest_energy_mJ_per_m2": {"r2SCAN": 4288, "HSE06": 4357, "PBEsol": 3876, "LDA": 4001}, "agreement": "The methods agree on the sign. They span 481, or 12% of their mean size.", "its_share_of_the_vector": 0.5, "steepest_slope_r2SCAN_GPa": 44.87, "curve_r2SCAN": {"share_of_the_vector": [0.083, 0.167, 0.25, 0.333, 0.417, 0.5], "energy_mJ_per_m2": [207, 819, 1779, 2913, 3888, 4288], "restoring_stress_GPa": [16.11, 31.27, 42.49, 43.76, 29.39, 0.0], "expansion_along_the_normal_ang": [0.0, 0.01, 0.02, 0.05, 0.09, 0.1], "gap_on_the_mesh_eV": [2.68, 2.33, 1.93, 1.51, 1.16, 1.2], "shortest_distance_across_the_plane_ang": ["Si–C 1.91", "Si–C 1.95", "Si–C 2.03", "Si–C 2.15", "Si–C 2.31", "Si–C 2.48"]}, "at_the_highest_point_r2SCAN": {"on_the_coarser_mesh_mJ_per_m2": 4287, "nearest_inequivalent_atoms": [{"element": "Si", "height_ang": -3.54, "neighbours_ang": "3 C at 1.882, 1 C at 1.899", "bader_charge_e": 2.88}, {"element": "C", "height_ang": -1.64, "neighbours_ang": "4 Si at 1.899", "bader_charge_e": -2.82}, {"element": "Si", "height_ang": -0.97, "neighbours_ang": "3 C at 1.899", "bader_charge_e": 2.59}, {"element": "C", "height_ang": 0.97, "neighbours_ang": "3 Si at 1.885", "bader_charge_e": -2.64}, {"element": "Si", "height_ang": 1.6, "neighbours_ang": "3 C at 1.885, 1 C at 1.899", "bader_charge_e": 2.87}, {"element": "C", "height_ang": 3.5, "neighbours_ang": "3 Si at 1.884, 1 Si at 1.899", "bader_charge_e": -2.88}], "cell_ang": [[3.078, 0.0, 0.0], [1.539, 2.665, 0.0], [-0.769, 1.333, 20.257]], "atoms_ang": ["C 3.078 1.777 0.894", "Si 1.539 2.665 1.515", "C 1.539 2.665 3.407", "Si 1.539 0.888 4.035", "C 1.539 0.888 5.933", "Si 1.539 2.665 6.554", "C 1.539 2.665 8.453", "Si 3.078 1.777 9.122", "C 2.308 3.110 11.062", "Si 2.308 1.333 11.690", "C 2.308 1.333 13.589", "Si 0.769 2.221 14.215", "C 0.769 2.221 16.113", "Si 2.308 1.333 16.733", "C 2.308 1.333 18.625", "Si 2.308 3.110 19.254"]}}, "free_path": {"highest_energy_mJ_per_m2": {"r2SCAN": 4006, "HSE06": 4076, "PBEsol": 3605, "LDA": 3722}, "agreement": "The methods agree on the sign. They span 471, or 12% of their mean size.", "its_share_of_the_vector": 0.5, "curve_r2SCAN": {"share_of_the_vector": [0.083, 0.167, 0.25, 0.333, 0.417, 0.5, 0.583, 0.667, 0.75, 0.833, 0.917], "energy_mJ_per_m2": [207, 814, 1752, 2825, 3687, 4006, 3687, 2825, 1752, 814, 207], "restoring_stress_GPa": [16.07, 30.86, 41.04, 40.33, 24.45, 0.0, -24.45, -40.33, -41.04, -30.86, -16.06], "expansion_along_the_normal_ang": [0.0, 0.01, 0.02, 0.04, 0.06, 0.07, 0.06, 0.04, 0.02, 0.01, 0.0], "move_to_the_side_ang": [-0.01, -0.04, -0.1, -0.19, -0.32, -0.39, -0.32, -0.19, -0.1, -0.04, -0.01], "gap_on_the_mesh_eV": [2.68, 2.31, 1.87, 1.43, 1.14, 1.29, 1.14, 1.43, 1.87, 2.31, 2.68], "shortest_distance_across_the_plane_ang": ["Si–C 1.91", "Si–C 1.95", "Si–C 2.02", "Si–C 2.14", "Si–C 2.30", "Si–C 2.47", "Si–C 2.30", "Si–C 2.14", "Si–C 2.02", "Si–C 1.95", "Si–C 1.91"]}, "at_the_highest_point_r2SCAN": {"on_the_coarser_mesh_mJ_per_m2": 4006, "nearest_inequivalent_atoms": [{"element": "Si", "height_ang": -3.5, "neighbours_ang": "3 C at 1.883, 1 C at 1.896", "bader_charge_e": 2.89}, {"element": "C", "height_ang": -1.61, "neighbours_ang": "1 Si at 1.854, 1 Si at 1.896, 2 Si at 1.913", "bader_charge_e": -2.83}, {"element": "Si", "height_ang": -0.95, "neighbours_ang": "1 C at 1.854, 2 C at 1.913", "bader_charge_e": 2.62}, {"element": "C", "height_ang": 0.95, "neighbours_ang": "1 Si at 1.869, 2 Si at 1.901", "bader_charge_e": -2.65}, {"element": "Si", "height_ang": 1.6, "neighbours_ang": "1 C at 1.869, 1 C at 1.896, 2 C at 1.901", "bader_charge_e": 2.85}, {"element": "C", "height_ang": 3.49, "neighbours_ang": "3 Si at 1.885, 1 Si at 1.896", "bader_charge_e": -2.88}], "cell_ang": [[3.078, 0.0, 0.0], [1.539, 2.665, 0.0], [-0.428, 1.53, 20.219]], "atoms_ang": ["C 3.091 1.785 0.913", "Si 1.552 2.673 1.536", "C 1.553 2.674 3.426", "Si 1.553 0.897 4.056", "C 1.548 0.894 5.952", "Si 1.547 2.670 6.576", "C 1.595 2.698 8.471", "Si 3.170 1.830 9.124", "C 2.657 3.311 11.029", "Si 2.637 1.523 11.673", "C 2.659 1.535 13.570", "Si 1.120 2.424 14.197", "C 1.121 2.424 16.094", "Si 2.659 1.535 16.716", "C 2.661 1.536 18.606", "Si 2.661 3.313 19.236"]}}, "perfect_crystal_r2SCAN": {"space_group": "P6_3mc (186)", "unstrained_cell_to_which_the_indices_refer": {"a_ang": 3.078, "b_ang": 3.078, "c_ang": 10.076, "alpha": 90.0, "beta": 90.0, "gamma": 120.0}, "bulk_modulus_at_fixed_shape_and_sites_GPa": 227, "unstrained_gap_eV": 2.61, "atoms": [{"element": "C", "neighbours_ang": "3 Si at 1.883, 1 Si at 1.895", "bader_charge_e": -2.89}, {"element": "Si", "neighbours_ang": "3 C at 1.883, 1 C at 1.889", "bader_charge_e": 2.9}, {"element": "C", "neighbours_ang": "4 Si at 1.887", "bader_charge_e": -2.89}, {"element": "Si", "neighbours_ang": "3 C at 1.886, 1 C at 1.895", "bader_charge_e": 2.89}]}, "run_times": ["r²SCAN relaxation of the perfect crystal, in the DFT code (8 atoms): 12 s on 8 vCPUs (AMD EPYC).", "a search of paths of slip on the learned potential PET-MAD (16 atoms): 24 s on 16 vCPUs (Intel Xeon).", "r²SCAN single points of the perfect crystal, in the DFT code (16 atoms): 13 s on 8 vCPUs (AMD EPYC).", "r²SCAN relaxations and single points along a slip, in the DFT code, 3 runs (16 atoms): 20 to 192 s each on 16 vCPUs (AMD EPYC).", "HSE06 single points on r²SCAN's structures, in the DFT code (16 atoms): 14 s on one H200.", "PBEsol search for the perfect crystal's volume, in the DFT code (8 atoms): 4 s on 8 vCPUs (AMD EPYC).", "PBEsol single points on r²SCAN's structures, in the DFT code (16 atoms): 20 s on 16 vCPUs (AMD EPYC).", "LDA search for the perfect crystal's volume, in the DFT code (8 atoms): 5 s on 8 vCPUs (AMD EPYC).", "LDA single points on r²SCAN's structures, in the DFT code (16 atoms): 21 s on 16 vCPUs (AMD EPYC)."]}